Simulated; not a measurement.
{"material": "Pm-3m ZrRu(100) on Fm-3m Tl₂PtCl₆(100)", "family": "metals on semiconductors and insulators", "design": {"substrate": "Tl2PtCl6", "film": "ZrRu", "fit": 1}, "method": "One abrupt interface between two stoichiometric slabs in vacuum, at 0 K, with the film strained to the substrate. Indices are on the axes of each space group's standard setting. Each crystal was relaxed beforehand in r²SCAN+rVV10 in VASP. The learned potential PET-MAD ranked its faces and endings, and with D3 chose the arrangement, and but for magnetic metals and some other magnets set the film's thinning and inner displacements and each slab's far face, which DFT holds as they are. r²SCAN+rVV10 in our DFT code (PAW, 480 eV, dipole correction) relaxed up to 6 Å on each side of the interface, and the same atoms of each slab alone, for up to three pairs of endings. The values are those of the pair with the highest work of separation less the cost of its two cuts, which is the potential's less what the bare slabs gain in DFT. Band edges are those of the unstrained bulk crystals in HSE06, plus any spin–orbit shift from r²SCAN in VASP, lined up by the atoms' potentials in each slab's middle, and followed to the interface along any field there.", "check_against_measurements": {"summary": "The barriers were compared with published measurements on 249 pairs, whatever face was measured and with a pair's two barriers related by its measured gap, and were 0.45 eV off for electrons and 0.53 for holes (root mean square), with the largest misses on wide gaps. Their differences between two substrates under one metal beat predicting none, though for electrons only narrowly without the gaps of over 5 eV, but those between two metals on one substrate didn't: they were 0.44 eV off against 0.38, though 70% of those measured at 0.2 eV or more had the right sign. The works were compared with those of 62 pairs, mostly from liquid drops on ceramics or glass and then raised by 28% (the median by which the solid metals' calculated surface energies exceed their liquids' measured surface tensions), and were 0.76 J/m² too high on average, most of all on nitrides, SiC and diamond, and their differences were worse than predicting none (1.04 against 0.54 J/m²). The dipole is unchecked. Where two metals' barriers were calculated to differ by 0.65 eV or more, the measured difference was typically a third of that, so a ranking of metals is the calculation's, and may not hold in real contacts. The 25 electron barriers that were calculated at 0.6 eV or less, with 1.5 eV or more for holes, were 0.5 eV too low on average. About a fifth of the library was added after this comparison: most of its magnets, ordered alloys and semimetals, every crystal of over 24 atoms, and those with Pr, Nd or a noble gas. Eleven electron barriers with those metals, seven of them Cr's, were then 0.77 eV off, or 0.43 without Cr on BN, which was 2.2 eV too low. Three more were stopped unfinished.", "properties": {"electron barrier": {"bar": "missed, with an error in a change of substrate of 0.63 eV, against a bar of 0.40 and 1.31 for predicting no change", "least_change_taken_as_resolved": "0.65 eV"}, "hole barrier": {"bar": "missed, with an error in a change of substrate of 0.80 eV, against a bar of 0.40 and 1.71 for predicting no change", "least_change_taken_as_resolved": "0.8 eV"}}, "failed": {"a barrier's change between two metals on one substrate": "an error of 0.44 eV, against a bar of 0.40 and 0.38 for predicting no change", "work of separation": "an error in a change of 1.04 J/m², against a bar of 0.45 and 0.54 for predicting no change"}}, "known_limit": "Against measurements of liquid metals on crystals with a gap, this method's works of separation did worse than predicting no change. They are those of ideal, clean faces, and can be many times the measured ones, above all on diamond, SiC and nitrides. Our DFT code often warns that a k-mesh, which is shifted off Γ, lacks the crystal's symmetry. For 107 bulk crystals with that warning, the HSE06 gaps were within 0.1 eV of VASP's. Its effect on the slabs is untested.", "warnings": ["Nothing tests how far the two crystals would react in time, or whether this interface could be grown. Other faces, endings or oxygen contents can give very different values."], "caution": "Some of these results are doubtful; see the notes after them.", "substrate": {"formula": "Tl2PtCl6", "space_group": "Fm-3m", "lattice_lengths_A": [9.698, 9.698, 9.698], "face": "(100)", "cells_in_the_ending": 1, "outer_planes_before_relaxing": "TlCl, PtCl₄ at 2.4 Å (the cut goes through a plane of Tl₂Cl₂, and leaves it partly filled, with TlCl)", "on_the_relaxed_bare_face": "each element's outermost atom lies at a depth of 0.0 Å for Cl, 0.4 Å for Tl and 2.3 Å for Pt", "hse06_gap_eV": 2.56, "r2scan_rvv10_gap_without_spin_orbit_coupling_eV": 1.67, "spin_orbit_coupling_included": true, "bare_ionisation_energy_eV": 6.98, "bare_electron_affinity_eV": 4.42}, "film": {"formula": "ZrRu", "space_group": "Pm-3m", "lattice_lengths_A": [3.254, 3.254, 3.254], "face": "(100)", "cells_in_the_ending": 1, "outer_planes_before_relaxing": "Ru, Zr at 1.6 Å", "on_the_relaxed_bare_face": "each element's outermost atom lies at a depth of 0.0 Å for Ru and 1.3 Å for Zr", "note": "The lattice lengths are the unstrained crystal's, and the bare levels the strained film's.", "bare_work_function_eV": 4.05}, "fit": "9 cells of ZrRu(100) on 2 of Tl₂PtCl₆(100), with [001] along [001], in 94.0 Å² and 144 atoms; the film is strained by −0.7% and −0.7% in the plane and +0.4% along its normal", "values": {"electron_barrier_eV": 0.56, "hole_barrier_eV": 2.0, "work_of_separation_J_per_m2": 0.9, "shortest_distance_across_A": 2.38, "interface_dipole_eV": -0.93}, "standard_errors": {}, "definitions": {"electron_barrier_eV": "The substrate's conduction edge less the Fermi level.", "hole_barrier_eV": "The Fermi level less the substrate's valence edge.", "work_of_separation_J_per_m2": "The energy to part the interface into two relaxed slabs, with the film still strained.", "shortest_distance_across_A": "The shortest distance between an atom of the substrate and one of the film.", "interface_dipole_eV": "How far joining raises the film's levels against the substrate's, from where a common vacuum level puts them."}, "search": ["the learned potential PET-MAD, with D3's dispersion, relaxed 32 placings of 2 pairs of endings, and has a work of separation of 1.02 J/m² for this one", "Tl₂PtCl₆ ends, before relaxing and in one cell of its face, in TlCl, PtCl₄ at 2.4 Å (the cut goes through a plane of Tl₂Cl₂, and leaves it partly filled, with TlCl)", "ZrRu ends, before relaxing and in one cell of its face, in Ru, Zr at 1.6 Å"], "other_endings": [], "bonding": "shortest distance across 2.38 Å (Ru–Cl, the film's atom first); contacts within 1.17 times their covalent radii and 0.7 Å of both atoms' shortest: Ru–Cl 4.3 per nm² at 2.38–2.45 Å, Ru–Tl 2.1 per nm² at 2.78–2.79 Å", "structure": {"cell_A": [[6.857, 6.857, 0.0], [-6.857, 6.857, 0.0], [0.0, 0.0, 46.08]], "symbols": "Tl Cl Pt Cl Cl Cl Cl Cl Tl Tl Cl Pt Cl Cl Cl Cl Cl Tl Tl Cl Pt Cl Cl Cl Cl Cl Tl Tl Cl Pt Cl Cl Cl Cl Cl Tl Tl Cl Pt Cl Cl Cl Cl Cl Tl Tl Cl Pt Cl Cl Cl Cl Cl Tl Tl Cl Pt Cl Cl Cl Cl Cl Tl Tl Cl Pt Cl Cl Cl Cl Cl Tl Zr Ru Zr Ru Zr Ru Zr Ru Zr Ru Zr Ru Zr Ru Zr Ru Zr Ru Zr Ru Zr Ru Zr Ru Zr Ru Zr Ru Zr Ru Zr Ru Zr Ru Zr Ru Zr Ru Zr Ru Zr Ru Zr Ru Zr Ru Zr Ru Zr Ru Zr Ru Zr Ru Zr Ru Zr Ru Zr Ru Zr Ru Zr Ru Zr Ru Zr Ru Zr Ru Zr Ru", "substrate_atoms": 72, "positions_from_the_learned_potential_A": [[-3.44, 6.86, 7.18], [3.42, 3.42, 6.85], [-3.43, 10.28, 9.19], [1.77, 5.07, 9.21], [-1.78, 8.63, 9.2], [-5.07, 8.62, 9.22], [5.06, 5.08, 9.21], [-3.43, 10.28, 11.53], [0.01, 3.43, 11.64], [-3.43, 6.85, 11.7], [6.86, 6.86, 11.78], [0.0, 0.0, 14.12], [-1.65, 8.5, 14.12], [1.65, 5.21, 14.12], [5.21, 5.21, 14.12], [1.65, 1.65, 14.12], [0.0, 13.71, 16.44], [-3.43, 6.86, 16.54], [0.0, 3.43, 16.54], [-3.43, 10.29, 16.64], [3.43, 3.43, 18.96], [1.78, 5.07, 18.96], [-1.78, 8.64, 18.96], [1.78, 1.78, 18.96], [5.07, 5.07, 18.96], [-3.43, 10.26, 21.32], [-0.0, 3.42, 21.22], [-3.43, 6.84, 21.28], [-6.74, 6.85, 21.52], [6.84, 6.86, 23.86], [-1.65, 8.48, 24.04], [1.68, 5.2, 23.8], [-1.66, 12.05, 23.8], [-5.2, 8.49, 24.02], [6.51, 6.91, 26.23], [0.2, 3.52, 25.69], [3.41, 6.86, 7.18], [3.42, 10.28, 6.85], [3.43, 10.28, 9.19], [1.77, 11.93, 9.21], [5.07, 8.63, 9.2], [1.78, 8.62, 9.22], [-1.79, 5.08, 9.21], [3.43, 10.28, 11.53], [0.01, 10.28, 11.64], [3.43, 6.85, 11.7], [-0.0, 6.86, 11.78], [-0.0, 6.86, 14.12], [5.21, 8.5, 14.12], [1.65, 12.07, 14.12], [-1.65, 5.21, 14.12], [1.65, 8.5, 14.12], [-0.0, 6.86, 16.44], [3.43, 6.86, 16.54], [0.0, 10.29, 16.54], [3.43, 10.29, 16.64], [3.43, 10.29, 18.96], [1.78, 11.93, 18.96], [5.07, 8.64, 18.96], [1.78, 8.64, 18.96], [-1.78, 5.07, 18.96], [-3.43, 3.45, 21.32], [0.01, 10.28, 21.22], [3.43, 6.88, 21.23], [-0.12, 6.85, 21.52], [0.03, 6.86, 23.86], [-1.63, 1.68, 23.77], [1.64, 12.06, 24.04], [-1.62, 5.2, 24.04], [1.63, 8.55, 23.77], [0.39, 6.9, 26.23], [-0.18, 10.37, 25.7], [1.17, 7.53, 39.23], [3.45, 7.53, 37.65], [1.17, 7.53, 35.95], [3.45, 7.53, 34.32], [1.17, 7.53, 32.68], [3.45, 7.53, 31.13], [1.21, 7.54, 29.4], [3.46, 7.57, 28.0], [3.45, 9.82, 39.23], [-1.12, 2.96, 37.65], [3.46, 9.82, 35.95], [-1.12, 2.96, 34.32], [3.46, 9.82, 32.66], [-1.12, 2.96, 31.12], [3.46, 9.83, 29.32], [-1.04, 2.98, 28.07], [-1.12, 5.25, 39.23], [1.17, 5.24, 37.65], [-1.11, 5.25, 35.95], [1.17, 5.24, 34.32], [-1.12, 5.25, 32.67], [1.17, 5.24, 31.1], [-1.13, 5.24, 29.38], [1.07, 5.3, 27.97], [3.45, 5.25, 39.23], [-1.12, 12.1, 37.65], [3.46, 5.25, 35.95], [-1.12, 12.1, 34.32], [3.46, 5.24, 32.63], [-1.12, 12.09, 31.1], [3.46, 5.24, 29.25], [-1.02, 12.16, 27.97], [5.74, 7.53, 39.23], [-5.69, 7.53, 37.65], [5.74, 7.53, 35.95], [-5.69, 7.53, 34.32], [5.74, 7.53, 32.68], [-5.68, 7.53, 31.11], [5.71, 7.54, 29.4], [-5.81, 7.52, 28.05], [1.17, 2.96, 39.23], [-3.4, 9.81, 37.65], [1.17, 2.96, 35.95], [-3.4, 9.82, 34.32], [1.17, 2.96, 32.66], [-3.4, 9.81, 31.08], [1.19, 2.96, 29.35], [-3.4, 9.8, 28.0], [-1.12, 9.82, 39.23], [1.17, 9.81, 37.65], [-1.11, 9.82, 35.95], [1.17, 9.82, 34.32], [-1.12, 9.82, 32.66], [1.17, 9.81, 31.12], [-1.14, 9.81, 29.36], [1.09, 9.84, 28.07], [1.17, 12.1, 39.23], [-3.4, 5.24, 37.65], [1.17, 12.11, 35.95], [-3.4, 5.24, 34.32], [1.17, 12.1, 32.67], [-3.4, 5.24, 31.11], [1.18, 12.09, 29.38], [-3.4, 5.23, 28.02], [-3.4, 7.53, 39.23], [-1.12, 7.53, 37.65], [-3.4, 7.53, 35.95], [-1.12, 7.53, 34.32], [-3.4, 7.53, 32.64], [-1.13, 7.53, 31.11], [-3.4, 7.52, 29.29], [-1.0, 7.51, 28.05]], "relaxed_positions_A": [[-3.44, 6.86, 7.18], [3.42, 3.42, 6.85], [-3.43, 10.28, 9.19], [1.77, 5.07, 9.21], [-1.78, 8.63, 9.2], [-5.07, 8.62, 9.22], [5.06, 5.08, 9.21], [-3.43, 10.28, 11.53], [0.01, 3.43, 11.64], [-3.43, 6.85, 11.7], [6.86, 6.86, 11.78], [0.0, 0.0, 14.12], [-1.65, 8.5, 14.12], [1.65, 5.21, 14.12], [5.21, 5.21, 14.12], [1.65, 1.65, 14.12], [0.0, 13.71, 16.44], [-3.43, 6.86, 16.54], [0.0, 3.43, 16.54], [-3.43, 10.29, 16.64], [3.43, 3.43, 18.96], [1.78, 5.07, 18.96], [-1.78, 8.64, 18.96], [1.78, 1.78, 18.96], [5.07, 5.07, 18.96], [-3.43, 10.28, 21.3], [-0.01, 3.4, 21.29], [-3.43, 6.85, 21.36], [-6.79, 6.83, 21.4], [6.84, 6.82, 23.85], [-1.6, 8.51, 23.99], [1.61, 5.11, 23.86], [-1.61, 11.97, 23.88], [-5.25, 8.51, 23.97], [6.63, 6.83, 26.32], [-0.02, 3.44, 25.64], [3.41, 6.86, 7.18], [3.42, 10.28, 6.85], [3.43, 10.28, 9.19], [1.77, 11.93, 9.21], [5.07, 8.63, 9.2], [1.78, 8.62, 9.22], [-1.79, 5.08, 9.21], [3.43, 10.28, 11.53], [0.01, 10.28, 11.64], [3.43, 6.85, 11.7], [-0.0, 6.86, 11.78], [0.0, 6.86, 14.12], [5.21, 8.5, 14.12], [1.65, 12.07, 14.12], [-1.65, 5.21, 14.12], [1.65, 8.5, 14.12], [0.0, 6.86, 16.44], [3.43, 6.86, 16.54], [0.0, 10.29, 16.54], [3.43, 10.29, 16.64], [3.43, 10.29, 18.96], [1.78, 11.93, 18.96], [5.07, 8.64, 18.96], [1.78, 8.64, 18.96], [-1.78, 5.07, 18.96], [-3.43, 3.44, 21.29], [0.01, 10.26, 21.3], [3.43, 6.86, 21.33], [-0.08, 6.83, 21.4], [0.02, 6.83, 23.86], [-1.68, 1.6, 23.82], [1.68, 12.08, 23.94], [-1.68, 5.23, 23.96], [1.68, 8.45, 23.81], [0.26, 6.83, 26.32], [0.03, 10.3, 25.65], [1.17, 7.6, 39.33], [3.45, 7.59, 37.75], [1.17, 7.6, 36.06], [3.45, 7.6, 34.43], [1.17, 7.59, 32.81], [3.45, 7.59, 31.23], [1.18, 7.6, 29.56], [3.45, 7.63, 28.18], [3.45, 9.88, 39.33], [-1.12, 3.02, 37.75], [3.46, 9.88, 36.06], [-1.12, 3.02, 34.43], [3.45, 9.88, 32.8], [-1.12, 3.03, 31.23], [3.45, 9.89, 29.53], [-1.09, 3.02, 28.17], [-1.12, 5.31, 39.33], [1.17, 5.3, 37.75], [-1.11, 5.31, 36.06], [1.17, 5.31, 34.43], [-1.12, 5.31, 32.79], [1.17, 5.31, 31.21], [-1.12, 5.3, 29.52], [1.14, 5.39, 28.11], [3.45, 5.31, 39.33], [-1.12, 12.16, 37.75], [3.46, 5.31, 36.06], [-1.12, 12.17, 34.43], [3.45, 5.31, 32.78], [-1.12, 12.16, 31.21], [3.45, 5.3, 29.47], [-1.09, 12.25, 28.1], [5.74, 7.6, 39.33], [-5.69, 7.59, 37.75], [5.74, 7.6, 36.06], [-5.69, 7.6, 34.43], [5.74, 7.59, 32.81], [-5.68, 7.6, 31.22], [5.72, 7.6, 29.56], [-5.76, 7.58, 28.16], [1.17, 3.02, 39.33], [-3.4, 9.88, 37.75], [1.17, 3.03, 36.06], [-3.4, 9.88, 34.43], [1.17, 3.02, 32.79], [-3.4, 9.88, 31.21], [1.18, 3.02, 29.5], [-3.4, 9.85, 28.18], [-1.12, 9.88, 39.33], [1.17, 9.88, 37.75], [-1.11, 9.88, 36.06], [1.17, 9.88, 34.43], [-1.12, 9.88, 32.79], [1.17, 9.88, 31.23], [-1.13, 9.88, 29.5], [1.14, 9.88, 28.17], [1.17, 12.17, 39.33], [-3.4, 5.3, 37.75], [1.17, 12.17, 36.06], [-3.4, 5.31, 34.43], [1.17, 12.17, 32.79], [-3.4, 5.31, 31.22], [1.17, 12.16, 29.52], [-3.4, 5.3, 28.16], [-3.4, 7.6, 39.33], [-1.12, 7.59, 37.75], [-3.4, 7.6, 36.06], [-1.12, 7.6, 34.43], [-3.4, 7.59, 32.79], [-1.12, 7.6, 31.22], [-3.4, 7.59, 29.5], [-1.05, 7.58, 28.16]], "largest_force_eV_per_A": 0.067}, "notes_on_the_results": {"warnings": ["Tl₂PtCl₆'s bare levels, and so the dipole, are those of its partly filled plane, and may be far from a real surface's. So may the line-up, where the crystals hardly bond."]}, "run_times": ["structure search with the learned potential PET-MAD and D3 (144 atoms): 402 s on 16 vCPUs (AMD EPYC).", "r²SCAN+rVV10 potentials and edges of a bulk crystal in our DFT code (9 atoms): 7 s on 16 vCPUs (AMD EPYC).", "HSE06 band edges of a bulk crystal in our DFT code (9 atoms): 12 s on 16 vCPUs (AMD EPYC).", "r²SCAN+rVV10 relaxation of a slab in our DFT code, 3 runs (72 to 144 atoms): 108 to 1,296 s each on 16 vCPUs (Intel Xeon).", "r²SCAN+rVV10 single point of a slab in our DFT code (144 atoms): 316 s on 60 vCPUs (AMD EPYC).", "r²SCAN+rVV10 single point of a slab in our DFT code, 2 runs (72 atoms): 121 to 166 s each on 16 vCPUs (AMD EPYC, Intel Xeon)."]}